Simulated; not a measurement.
{"formula": "LiAl(IO3)4", "space_group": "P-1", "property": "band gap", "method": {"name": "HSE06, without phonons or spin–orbit coupling, but for the values that name the coupling", "program": "dft", "known_error": "In our tests on crystals other than halides to which it gave 4 to 6 eV, HSE06 missed 14 measured band gaps by 0.4 eV on average, nearly always too narrow, and 28 edges of absorption by as much, either way."}, "notes": ["HSE06's band edges were sought on its k-mesh, at points where the ground state's bands lie at or near their edges, and where its own levels pointed to a narrower gap. So a place that symmetry doesn't fix is usually taken from those bands, and is only rough.", "The change that spin–orbit coupling makes to the gap is from HSE06 made self-consistent with it.", "Coordinates of k are in the reciprocal axes of the conventional cell."], "structure": {"cell": {"a": 4.766, "b": 6.23, "c": 8.278, "alpha": 85.79, "beta": 90, "gamma": 88.24}, "sites": [["Li", "1a", 0, 0, 0], ["Al", "1c", 0, 0.5, 0], ["I", "2i", 0.0043, 0.7882, 0.6619], ["I", "2i", 0.494, 0.7206, 0.2486], ["O", "2i", 0.1394, 0.7376, 0.872], ["O", "2i", 0.1912, 0.0384, 0.6173], ["O", "2i", 0.233, 0.2861, 0.9051], ["O", "2i", 0.2514, 0.6094, 0.5692], ["O", "2i", 0.2658, 0.5192, 0.1679], ["O", "2i", 0.3037, 0.9589, 0.1697]], "relaxed_in": "r²SCAN+rVV10", "starting_structure": "a guess, made by putting other elements into another crystal's structure, and relaxing or resizing it with learned potentials"}, "values": {"band_gap_eV": 4.91, "gap_type": "indirect", "valence_top_at": "near k = (−0.43, 0.49, 0.37)", "conduction_bottom_at": "near k = (−0.04, 0.16, 0.43)", "least_direct_gap_eV": 5.06, "least_direct_gap_at": "near k = (0.4, 0.44, −0.21)", "band_gap_with_spin_orbit_eV": 4.84, "least_direct_gap_with_spin_orbit_eV": 4.96}, "ground_state": {"method": "r²SCAN+rVV10", "program": "dft", "energy_above_hull_meV_per_atom": 0, "band_gap_eV": 3.97, "band_gap_with_spin_orbit_eV": 3.9, "magnetic_order": "none"}, "run_times": {"this_property": ["HSE06 single point with band energies, 2 runs (18 atoms): 19 s (24 k-points, bands at 11 k-points) and 21 s (18 k-points, bands at 3 k-points) on 16 vCPUs.", "HSE06+SOC single point with band energies (18 atoms, 18 k-points, bands at 3 k-points): 76 s on 16 vCPUs (AMD EPYC).", "Together these used 31 vCPU-minutes."]}}